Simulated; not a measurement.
{"material": "P-6m2 TaN(10-11) on Pnma Tl₂BeF₄(001)", "family": "metals on semiconductors and insulators", "design": {"substrate": "Tl2BeF4", "film": "TaN P-6m2", "fit": 1}, "method": "One abrupt interface between two stoichiometric slabs in vacuum, at 0 K, with the film strained to the substrate. Indices are on the axes of each space group's standard setting. Each crystal was relaxed beforehand in r²SCAN+rVV10 in VASP. The learned potential PET-MAD ranked its faces and endings, and with D3 chose the arrangement, and but for magnetic metals and some other magnets set the film's thinning and inner displacements and each slab's far face, which DFT holds as they are. r²SCAN+rVV10 in our DFT code (PAW, 480 eV, dipole correction) relaxed up to 6 Å on each side of the interface, and the same atoms of each slab alone, for up to three pairs of endings. The values are those of the pair with the highest work of separation less the cost of its two cuts, which is the potential's less what the bare slabs gain in DFT. Band edges are those of the unstrained bulk crystals in HSE06, plus any spin–orbit shift from r²SCAN in VASP, lined up by the atoms' potentials in each slab's middle, and followed to the interface along any field there.", "check_against_measurements": {"summary": "The barriers were compared with published measurements on 249 pairs, whatever face was measured and with a pair's two barriers related by its measured gap, and were 0.45 eV off for electrons and 0.53 for holes (root mean square), with the largest misses on wide gaps. Their differences between two substrates under one metal beat predicting none, though for electrons only narrowly without the gaps of over 5 eV, but those between two metals on one substrate didn't: they were 0.44 eV off against 0.38, though 70% of those measured at 0.2 eV or more had the right sign. The works were compared with those of 62 pairs, mostly from liquid drops on ceramics or glass and then raised by 28% (the median by which the solid metals' calculated surface energies exceed their liquids' measured surface tensions), and were 0.76 J/m² too high on average, most of all on nitrides, SiC and diamond, and their differences were worse than predicting none (1.04 against 0.54 J/m²). The dipole is unchecked. Where two metals' barriers were calculated to differ by 0.65 eV or more, the measured difference was typically a third of that, so a ranking of metals is the calculation's, and may not hold in real contacts. The 25 electron barriers that were calculated at 0.6 eV or less, with 1.5 eV or more for holes, were 0.5 eV too low on average. About a fifth of the library was added after this comparison: most of its magnets, ordered alloys and semimetals, every crystal of over 24 atoms, and those with Pr, Nd or a noble gas. Eleven electron barriers with those metals, seven of them Cr's, were then 0.77 eV off, or 0.43 without Cr on BN, which was 2.2 eV too low. Three more were stopped unfinished.", "properties": {"electron barrier": {"bar": "missed, with an error in a change of substrate of 0.63 eV, against a bar of 0.40 and 1.31 for predicting no change", "least_change_taken_as_resolved": "0.65 eV"}, "hole barrier": {"bar": "missed, with an error in a change of substrate of 0.80 eV, against a bar of 0.40 and 1.71 for predicting no change", "least_change_taken_as_resolved": "0.8 eV"}}, "failed": {"a barrier's change between two metals on one substrate": "an error of 0.44 eV, against a bar of 0.40 and 0.38 for predicting no change", "work of separation": "an error in a change of 1.04 J/m², against a bar of 0.45 and 0.54 for predicting no change"}}, "known_limit": "Against measurements of liquid metals on crystals with a gap, this method's works of separation did worse than predicting no change. They are those of ideal, clean faces, and can be many times the measured ones, above all on diamond, SiC and nitrides.", "warnings": ["Only those faces of Tl₂BeF₄ that have small cells were tried, so it may have one of lower energy.", "Nothing tests how far the two crystals would react in time, or whether this interface could be grown. Other faces, endings or oxygen contents can give very different values."], "caution": "Some of these results are doubtful; see the notes after them.", "substrate": {"formula": "Tl2BeF4", "space_group": "Pnma", "lattice_lengths_A": [7.598, 5.732, 10.187], "face": "(001)", "cells_in_the_ending": 1, "outer_planes_before_relaxing": "Tl, F₂ at 0.4 Å, TlBeF₂ at 1.1 Å, TlBeF₂ at 2.8 Å", "on_the_relaxed_bare_face": "each element's outermost atom lies at a depth of 0.0 Å for Tl, 0.6 Å for F and 1.3 Å for Be", "hse06_gap_eV": 5.07, "r2scan_rvv10_gap_without_spin_orbit_coupling_eV": 4.61, "spin_orbit_coupling_included": true, "bare_ionisation_energy_eV": 7.03, "bare_electron_affinity_eV": 1.96}, "film": {"formula": "TaN", "space_group": "P-6m2", "lattice_lengths_A": [2.931, 2.931, 2.881], "face": "(10-11)", "cells_in_the_ending": 1, "outer_planes_before_relaxing": "Ta, N at 0.3 Å, Ta at 1.9 Å, N at 2.2 Å", "on_the_relaxed_bare_face": "each element's outermost atom lies at a depth of 0.0 Å for Ta and 0.4 Å for N", "note": "The lattice lengths are the unstrained crystal's, and the bare levels the strained film's.", "bare_work_function_eV": 4.54}, "fit": "4 cells of TaN(10-11) on 1 of Tl₂BeF₄(001), with [1-210] along [010], in 43.5 Å² and 112 atoms; the film is strained by −1.1% and −2.2% in the plane and +0.9% along its normal", "values": {"electron_barrier_eV": 1.63, "hole_barrier_eV": 3.44, "work_of_separation_J_per_m2": 1.64, "shortest_distance_across_A": 2.07, "interface_dipole_eV": 0.95}, "standard_errors": {}, "definitions": {"electron_barrier_eV": "The substrate's conduction edge less the Fermi level.", "hole_barrier_eV": "The Fermi level less the substrate's valence edge.", "work_of_separation_J_per_m2": "The energy to part the interface into two relaxed slabs, with the film still strained.", "shortest_distance_across_A": "The shortest distance between an atom of the substrate and one of the film.", "interface_dipole_eV": "How far joining raises the film's levels against the substrate's, from where a common vacuum level puts them."}, "search": ["the learned potential PET-MAD, with D3's dispersion, relaxed 32 placings, and has a work of separation of 1.33 J/m² for this one", "Tl₂BeF₄ ends, before relaxing and in one cell of its face, in Tl, F₂ at 0.4 Å, TlBeF₂ at 1.1 Å, TlBeF₂ at 2.8 Å", "TaN ends, before relaxing and in one cell of its face, in Ta, N at 0.3 Å, Ta at 1.9 Å, N at 2.2 Å"], "other_endings": [], "bonding": "shortest distance across 2.07 Å (Ta–F, the film's atom first); contacts within 1.17 times their covalent radii and 0.7 Å of both atoms' shortest: Ta–F 6.9 per nm² at 2.07–2.25 Å, Ta–Tl 2.3 per nm² at 2.85 Å", "structure": {"cell_A": [[5.732, 0.0, 0.0], [0.0, 7.598, 0.0], [0.0, 0.0, 48.0]], "symbols": "Tl F F Tl F Be F F Be F Tl F F Tl Tl F F Tl F Be F F Be F Tl F F Tl Tl F F Tl F Be F F Be F Tl F F Tl Tl F F Tl F Be F F Be F Tl F F Tl N Ta N Ta N Ta N Ta N Ta N Ta N Ta N Ta N Ta N Ta N Ta N Ta N Ta N Ta N Ta N Ta N Ta N Ta N Ta N Ta N Ta N Ta N Ta N Ta N Ta N Ta N Ta N Ta", "substrate_atoms": 56, "positions_from_the_learned_potential_A": [[1.44, 7.38, 7.34], [5.6, 5.42, 7.98], [3.01, 5.4, 7.98], [4.3, 2.76, 8.42], [4.29, 7.51, 8.56], [4.3, 5.96, 8.62], [1.43, 2.25, 8.57], [4.3, 5.41, 10.1], [1.43, 1.79, 10.04], [1.43, 0.24, 10.1], [1.43, 5.03, 10.31], [0.16, 2.38, 10.73], [2.7, 2.38, 10.74], [4.3, 0.17, 11.32], [4.3, 3.9, 12.58], [0.16, 6.2, 13.01], [2.7, 6.2, 13.01], [1.43, 1.25, 13.59], [1.43, 4.07, 13.6], [1.43, 5.61, 13.69], [4.3, 1.48, 13.87], [1.43, 6.11, 15.17], [4.3, 1.98, 15.35], [4.3, 3.53, 15.44], [4.3, 6.34, 15.45], [5.57, 1.4, 16.02], [3.03, 1.4, 16.02], [1.43, 3.7, 16.46], [1.43, 7.5, 17.67], [5.57, 5.2, 18.11], [3.03, 5.2, 18.11], [4.3, 2.54, 18.69], [4.3, 7.33, 18.69], [4.3, 5.78, 18.78], [1.43, 2.32, 18.96], [4.3, 5.28, 20.27], [1.43, 1.81, 20.44], [1.43, 0.27, 20.53], [1.43, 5.05, 20.54], [0.16, 2.4, 21.12], [2.7, 2.4, 21.12], [4.29, 0.08, 21.48], [4.29, 3.87, 22.79], [0.16, 6.12, 23.05], [2.7, 6.17, 23.05], [1.37, 1.17, 23.75], [1.47, 4.03, 23.53], [1.44, 5.57, 23.72], [4.11, 1.44, 24.84], [1.41, 5.93, 25.23], [4.1, 1.43, 26.33], [4.11, 2.84, 26.96], [4.56, 5.6, 26.1], [5.34, 0.6, 26.92], [2.86, 0.6, 26.93], [1.44, 3.49, 26.26], [5.47, 4.92, 40.66], [1.18, 6.44, 40.42], [5.47, 6.99, 38.82], [5.47, 4.82, 38.53], [1.17, 5.33, 36.89], [5.47, 6.94, 36.61], [1.17, 7.45, 35.01], [1.17, 5.28, 34.69], [5.47, 5.77, 33.11], [1.17, 7.39, 32.79], [1.17, 4.09, 31.19], [5.46, 5.72, 30.83], [1.17, 6.2, 29.28], [2.58, 0.28, 28.97], [4.04, 1.12, 40.66], [5.47, 2.64, 40.42], [4.04, 3.19, 38.82], [4.04, 1.02, 38.53], [5.47, 1.53, 36.89], [4.04, 3.15, 36.61], [5.47, 3.65, 35.01], [5.47, 1.48, 34.69], [4.04, 1.98, 33.11], [5.47, 3.6, 32.78], [5.47, 0.28, 31.2], [4.04, 1.91, 30.84], [5.5, 2.38, 29.32], [1.16, 4.07, 29.01], [2.6, 4.92, 40.66], [4.04, 6.44, 40.42], [2.6, 6.99, 38.82], [2.61, 4.82, 38.53], [4.04, 5.33, 36.89], [2.61, 6.94, 36.61], [4.04, 7.45, 35.01], [4.04, 5.28, 34.69], [2.61, 5.77, 33.11], [4.04, 7.4, 32.78], [4.04, 4.09, 31.15], [2.61, 5.72, 30.83], [4.04, 6.16, 29.24], [5.52, 0.28, 28.98], [1.17, 1.12, 40.66], [2.61, 2.64, 40.42], [1.17, 3.19, 38.82], [1.17, 1.02, 38.53], [2.6, 1.53, 36.89], [1.17, 3.15, 36.61], [2.6, 3.65, 35.01], [2.6, 1.48, 34.69], [1.17, 1.98, 33.11], [2.61, 3.6, 32.78], [2.61, 0.28, 31.2], [1.18, 1.91, 30.86], [2.59, 2.38, 29.32], [4.03, 4.01, 28.88]], "relaxed_positions_A": [[1.44, 7.38, 7.34], [5.6, 5.42, 7.98], [3.01, 5.4, 7.98], [4.3, 2.76, 8.42], [4.29, 7.51, 8.56], [4.3, 5.96, 8.62], [1.43, 2.25, 8.57], [4.3, 5.41, 10.1], [1.43, 1.79, 10.04], [1.43, 0.24, 10.1], [1.43, 5.03, 10.31], [0.16, 2.38, 10.73], [2.7, 2.38, 10.74], [4.3, 0.17, 11.32], [4.3, 3.9, 12.58], [0.16, 6.2, 13.01], [2.7, 6.2, 13.01], [1.43, 1.25, 13.59], [1.43, 4.07, 13.6], [1.43, 5.61, 13.69], [4.3, 1.48, 13.87], [1.43, 6.11, 15.17], [4.3, 1.98, 15.35], [4.3, 3.53, 15.44], [4.3, 6.34, 15.45], [5.57, 1.4, 16.02], [3.03, 1.4, 16.02], [1.43, 3.7, 16.46], [1.43, 7.5, 17.67], [5.57, 5.2, 18.11], [3.03, 5.2, 18.11], [4.3, 2.54, 18.69], [4.3, 7.33, 18.69], [4.3, 5.78, 18.78], [1.43, 2.32, 18.96], [4.3, 5.28, 20.27], [1.43, 1.81, 20.44], [1.43, 0.27, 20.53], [1.43, 5.05, 20.54], [0.16, 2.4, 21.12], [2.7, 2.4, 21.12], [4.29, 0.09, 21.53], [4.29, 3.86, 22.81], [0.16, 6.09, 22.91], [2.69, 6.2, 23.03], [1.39, 1.18, 23.77], [1.5, 4.04, 23.46], [1.42, 5.58, 23.64], [4.04, 1.37, 24.79], [1.32, 5.95, 25.14], [4.08, 1.36, 26.27], [4.07, 2.74, 26.95], [4.05, 5.45, 26.04], [5.29, 0.51, 26.9], [2.87, 0.51, 26.9], [1.15, 3.6, 26.15], [5.51, 4.85, 40.66], [1.22, 6.36, 40.42], [5.51, 6.92, 38.82], [5.51, 4.75, 38.52], [1.21, 5.25, 36.89], [5.51, 6.87, 36.6], [1.21, 7.38, 35.0], [1.21, 5.2, 34.69], [5.51, 5.71, 33.08], [1.21, 7.33, 32.77], [1.21, 4.04, 31.16], [5.5, 5.67, 30.83], [1.22, 6.18, 29.33], [2.58, 0.21, 28.92], [4.08, 1.05, 40.66], [5.52, 2.56, 40.42], [4.08, 3.12, 38.82], [4.08, 0.95, 38.52], [5.51, 1.46, 36.89], [4.08, 3.07, 36.6], [5.51, 3.58, 35.0], [5.51, 1.4, 34.69], [4.08, 1.91, 33.07], [5.51, 3.54, 32.76], [5.51, 0.23, 31.16], [4.08, 1.86, 30.82], [5.54, 2.32, 29.3], [1.22, 4.01, 28.97], [2.65, 4.85, 40.66], [4.08, 6.36, 40.42], [2.65, 6.92, 38.82], [2.65, 4.75, 38.52], [4.08, 5.25, 36.89], [2.65, 6.87, 36.6], [4.08, 7.38, 35.0], [4.08, 5.2, 34.69], [2.65, 5.71, 33.08], [4.08, 7.34, 32.76], [4.08, 4.03, 31.11], [2.66, 5.67, 30.83], [4.08, 6.16, 29.26], [5.58, 0.21, 28.92], [1.21, 1.05, 40.66], [2.65, 2.56, 40.42], [1.21, 3.12, 38.82], [1.22, 0.95, 38.52], [2.65, 1.46, 36.89], [1.22, 3.07, 36.6], [2.65, 3.58, 35.0], [2.65, 1.4, 34.69], [1.21, 1.91, 33.09], [2.65, 3.54, 32.76], [2.65, 0.23, 31.16], [1.21, 1.86, 30.86], [2.62, 2.31, 29.3], [4.08, 3.97, 28.84]], "largest_force_eV_per_A": 0.046}, "notes_on_the_results": {"warnings": ["The joined cell has rearranged, moving an atom of F in Tl₂BeF₄ by 1.6 Å, and another search could end elsewhere."]}, "run_times": ["structure search with the learned potential PET-MAD and D3 (112 atoms): 304 s on 16 vCPUs (AMD EPYC).", "r²SCAN+rVV10 potentials and edges of a bulk crystal in our DFT code (28 atoms): 10 s on 16 vCPUs (AMD EPYC).", "HSE06 band edges of a bulk crystal in our DFT code (28 atoms): 10 s on 60 vCPUs (AMD EPYC).", "r²SCAN+rVV10 relaxation of a slab in our DFT code, 3 runs (56 to 112 atoms): 56 to 672 s each on 16 vCPUs (Intel Xeon).", "r²SCAN+rVV10 single point of a slab in our DFT code, 3 runs (56 to 112 atoms): 39 to 162 s each on 16 vCPUs (AMD EPYC, Intel Xeon)."]}